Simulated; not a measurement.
{"material": "amorphous Si₅₈Y₄₂ oxynitride with 37% N", "family": "silicate, aluminate and oxynitride glasses", "design": {"Al": 0, "Mg": 0, "Sr": 0, "La": 0, "Y": 42, "Sc": 0, "Ta": 0, "Ti": 0, "nitrogen": 37}, "nominal_atomic_percent": {"Si": 23.1, "Y": 16.73, "O": 37.91, "N": 22.26}, "method": "One small cell of this glass, which a learned potential quenched from the melt. r²SCAN in the DFT code relaxed the atoms without spin, in a cell whose volume the potential had set, and HSE06 was run on the result. A gap lies between a cell's highest filled and lowest empty levels at Γ, so tail and defect states count. The formation energy is from the elements' crystals and O₂ and N₂ molecules, with no correction. The quench is many orders of magnitude faster than any real melt's, and the glass has no hydrogen or pores, so a deposited film may be denser or lighter. This composition may crystallise, unmix or lose nitrogen when it is really melted.", "check_against_measurements": "None of these values has been checked against measurements.", "atoms_in_the_cell": {"N": 17, "O": 30, "Si": 18, "Y": 13}, "shows_crystalline_order": false, "formation_energy_ev_per_atom": -2.607, "r2scan_gap_ev": 3.298, "hse06_gap_ev": 4.159, "relaxation": {"converged": true, "steps": 7, "energy_change_ev": -0.152, "largest_force_left_ev_per_angstrom": 0.046}, "structure_from_the_learned_potential": {"cubic_cell_side_angstrom": 10.033, "positions_angstrom": {"N": [[0.558, 1.256, 3.233], [4.441, 8.599, 0.642], [4.876, 9.757, 5.078], [1.681, 9.96, 0.546], [8.343, 1.382, 4.831], [0.117, 3.56, 9.034], [1.167, 8.385, 3.507], [8.446, 9.204, 3.191], [9.44, 8.614, 9.394], [6.876, 9.671, 9.801], [4.472, 8.944, 7.945], [3.844, 3.888, 6.041], [1.765, 4.994, 7.467], [5.572, 5.046, 7.903], [6.195, 3.386, 5.493], [3.23, 10.028, 2.797], [8.898, 6.579, 3.238]], "O": [[3.789, 6.986, 2.874], [3.974, 2.151, 4.052], [5.866, 0.886, 2.749], [6.549, 6.938, 5.961], [1.732, 7.454, 9.228], [8.458, 1.578, 1.859], [8.966, 5.965, 0.653], [6.223, 7.241, 8.883], [0.347, 4.273, 2.344], [8.002, 9.753, 7.266], [3.299, 6.611, 6.145], [9.32, 8.346, 5.476], [4.956, 3.393, 0.403], [5.142, 2.174, 7.733], [4.093, 1.084, 0.349], [4.813, 4.562, 3.463], [7.613, 4.481, 2.214], [8.616, 4.088, 4.889], [6.236, 6.877, 1.792], [8.218, 2.719, 7.128], [2.05, 0.117, 5.209], [1.486, 9.741, 7.885], [1.983, 4.891, 4.547], [8.167, 5.875, 7.822], [7.521, 3.232, 9.639], [9.049, 1.203, 9.09], [1.044, 2.442, 6.604], [4.102, 5.911, 0.581], [2.696, 2.627, 8.709], [2.479, 3.081, 1.206]], "Si": [[8.858, 0.832, 3.26], [3.573, 2.629, 0.089], [6.666, 6.297, 7.477], [8.292, 9.741, 8.85], [5.239, 3.617, 7.051], [2.668, 5.105, 6.039], [1.402, 3.387, 7.921], [8.697, 2.791, 8.653], [9.59, 8.029, 3.881], [4.593, 0.65, 3.685], [4.701, 3.456, 4.632], [3.274, 9.841, 1.071], [4.643, 7.169, 1.516], [7.803, 2.819, 5.555], [9.072, 5.26, 2.15], [1.636, 10.016, 3.561], [1.102, 8.993, 9.309], [5.508, 8.804, 9.229]], "Y": [[3.273, 8.142, 4.633], [3.645, 6.799, 8.389], [6.452, 1.659, 0.85], [0.488, 1.996, 0.936], [3.634, 0.658, 7.023], [6.407, 5.038, 0.188], [0.01, 6.047, 8.757], [0.522, 3.247, 4.467], [8.113, 8.034, 1.277], [2.834, 4.938, 2.389], [0.074, 0.269, 6.381], [6.938, 5.474, 4.07], [7.077, 9.206, 5.363]]}}, "structure_relaxed_by_dft": {"cubic_cell_side_angstrom": 10.033, "positions_angstrom": {"N": [[0.56, 1.224, 3.263], [4.388, 8.585, 0.593], [4.92, 9.711, 5.002], [1.663, 9.987, 0.527], [8.367, 1.395, 4.832], [0.13, 3.548, 9.027], [1.174, 8.35, 3.456], [8.468, 9.199, 3.229], [9.417, 8.64, 9.423], [6.853, 9.654, 9.789], [4.432, 8.968, 7.926], [3.844, 3.874, 6.051], [1.755, 4.996, 7.464], [5.538, 5.033, 7.91], [6.196, 3.397, 5.488], [3.236, 10.029, 2.763], [8.891, 6.57, 3.263]], "O": [[3.821, 7.0, 2.875], [3.966, 2.099, 4.128], [5.853, 0.937, 2.707], [6.552, 6.922, 5.969], [1.705, 7.46, 9.236], [8.47, 1.566, 1.861], [8.997, 5.99, 0.668], [6.114, 7.239, 8.864], [0.354, 4.294, 2.353], [8.032, 9.774, 7.268], [3.32, 6.601, 6.168], [9.372, 8.309, 5.504], [4.974, 3.392, 0.368], [5.181, 2.148, 7.708], [4.098, 1.098, 0.349], [4.79, 4.532, 3.455], [7.629, 4.49, 2.233], [8.62, 4.1, 4.945], [6.233, 6.893, 1.735], [8.201, 2.716, 7.138], [2.086, 0.047, 5.185], [1.466, 9.734, 7.881], [1.998, 4.9, 4.549], [8.102, 5.888, 7.897], [7.53, 3.283, 9.648], [9.001, 1.229, 9.142], [1.079, 2.44, 6.59], [4.082, 5.91, 0.599], [2.716, 2.649, 8.707], [2.503, 3.111, 1.214]], "Si": [[8.858, 0.828, 3.271], [3.582, 2.64, 0.088], [6.612, 6.288, 7.485], [8.279, 9.76, 8.857], [5.246, 3.607, 7.049], [2.682, 5.103, 6.05], [1.415, 3.386, 7.913], [8.693, 2.809, 8.663], [9.614, 8.009, 3.903], [4.602, 0.638, 3.65], [4.689, 3.439, 4.639], [3.262, 9.851, 1.046], [4.641, 7.183, 1.501], [7.8, 2.809, 5.565], [9.076, 5.277, 2.155], [1.656, 9.978, 3.532], [1.077, 8.999, 9.309], [5.474, 8.828, 9.208]], "Y": [[3.304, 8.123, 4.659], [3.625, 6.816, 8.408], [6.467, 1.655, 0.819], [0.489, 1.987, 0.958], [3.662, 0.681, 6.944], [6.394, 5.061, 0.167], [10.024, 6.059, 8.725], [0.511, 3.246, 4.474], [8.139, 8.056, 1.309], [2.823, 4.99, 2.405], [0.105, 0.233, 6.347], [6.955, 5.452, 4.1], [7.102, 9.179, 5.39]]}}, "run_times": ["a learned potential's quench at 7 K/ps in LAMMPS, 4 melts to a run, 4 runs (399 to 402 atoms): 2,949 to 3,337 s each on 4 vCPUs (AMD EPYC, Intel Xeon).", "a learned potential's quench of 6 small cells in LAMMPS (78 atoms): 191 s on 4 vCPUs (AMD EPYC).", "r²SCAN relaxation, 6 runs (78 to 83 atoms): 16 to 39 s each on 16 vCPUs (AMD EPYC, Intel Xeon).", "r²SCAN single point, 6 runs (78 to 83 atoms): 5 to 14 s each on 16 vCPUs (AMD EPYC, Intel Xeon).", "HSE06 single point, 6 runs (78 to 83 atoms): 14 to 22 s each on 16 vCPUs (AMD EPYC, Intel Xeon)."]}